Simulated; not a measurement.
{"series": "Selective deposition: Ru(EtCp)₂ [bis(ethylcyclopentadienyl)ruthenium] on a layer of thiophene on each surface", "what_changes": "the surface", "about": "These values are gathered from the members' own records, and the series may have further members that aren't given here. A pair of members is compared in the methods that have both. The methods disagree on it if two put it in opposite orders, each by more than any stated margin, and it's otherwise too close to tell if one is within that margin. Signs are counted likewise. A percentage is null where the mean size is within the margin. Agreement between methods doesn't show that they're right.", "quantities": [{"quantity": "the whole precursor's adsorption energy on the full layer, in eV", "methods_and_checks": ["Plane-wave PAW DFT on slabs in the DFT code. Learned potentials proposed the structures, r²SCAN+rVV10 converged them, and any other method is a single point on those. Energies have no zero-point terms. Each member has the fastest of its searched reactions, by transition-state theory at 250 °C and 10 Pa, so the sort can change along the series. A product can fall back until its by-product leaves, or until a further step uses it up, which is assumed to take a second. An H atom that splits off an arriving molecule on a metal is assumed not to return. The layer is one packing in a small periodic cell, on an ideal slab, and a missing molecule repeats in every cell. A real layer has a range of gaps, and boundaries and dirt, and can spread aside to make room. A co-reactant can also change it, as by hydrolysing a silane's remaining ligands. So these numbers don't say whether a real film grows. No barrier in a layer has been checked against a measurement. Forty cases on layers were searched again, from another seed and with twice the effort. In r²SCAN+rVV10, 76 bound states moved by 0.06 eV on average (5% of the binding), and three were lower by 0.2 to 0.9 eV. 126 reactions' tops moved by 0.15 eV (13% of their mean distance from the gas's level): 12 were lower by 0.2 to 1.3 eV, and 14 higher by 0.2 to 1.0. So the fastest rate at 250 °C moved over a hundredfold on 17 of 75 faces. Both searches share their potentials and their rules for sites, and can miss the same path. These are calculated steps on ideal slabs, and no forecast of whether or where a film grows, even where the methods agree. A rule that we built on such steps called 22 of 50 published cases of selective deposition rightly (44%), where always saying “no selectivity” gets 25."], "members": [{"member": "bare Cu(111)", "r²SCAN+rVV10": -0.84, "rev-vdW-DF2": -0.66, "optB88-vdW": -0.91}, {"member": "bare Ru(0001)", "r²SCAN+rVV10": -1.03, "rev-vdW-DF2": -0.88, "optB88-vdW": -1.14}]}, {"quantity": "the energy of the fastest reaction's top on the full layer, from the reactants, in eV", "methods_and_checks": ["Plane-wave PAW DFT on slabs in the DFT code. Learned potentials proposed the structures, r²SCAN+rVV10 converged them, and any other method is a single point on those. Energies have no zero-point terms. Each member has the fastest of its searched reactions, by transition-state theory at 250 °C and 10 Pa, so the sort can change along the series. A product can fall back until its by-product leaves, or until a further step uses it up, which is assumed to take a second. An H atom that splits off an arriving molecule on a metal is assumed not to return. The layer is one packing in a small periodic cell, on an ideal slab, and a missing molecule repeats in every cell. A real layer has a range of gaps, and boundaries and dirt, and can spread aside to make room. A co-reactant can also change it, as by hydrolysing a silane's remaining ligands. So these numbers don't say whether a real film grows. No barrier in a layer has been checked against a measurement. Forty cases on layers were searched again, from another seed and with twice the effort. In r²SCAN+rVV10, 76 bound states moved by 0.06 eV on average (5% of the binding), and three were lower by 0.2 to 0.9 eV. 126 reactions' tops moved by 0.15 eV (13% of their mean distance from the gas's level): 12 were lower by 0.2 to 1.3 eV, and 14 higher by 0.2 to 1.0. So the fastest rate at 250 °C moved over a hundredfold on 17 of 75 faces. Both searches share their potentials and their rules for sites, and can miss the same path. These are calculated steps on ideal slabs, and no forecast of whether or where a film grows, even where the methods agree. A rule that we built on such steps called 22 of 50 published cases of selective deposition rightly (44%), where always saying “no selectivity” gets 25."], "members": [{"member": "bare Cu(111)", "note": "Ru(EtCp)₂ → C₁₄H₁₇Ru* + H*, by C–H scission. Somewhere on its path inhibitors have moved across the face, with no barrier calculated for that.", "r²SCAN+rVV10": 2.11, "rev-vdW-DF2": 2.28, "optB88-vdW": 2.08}, {"member": "bare Ru(0001)", "note": "Ru(EtCp)₂ → C₁₄H₁₇Ru* + H*, by C–H scission.", "r²SCAN+rVV10": 0.0, "rev-vdW-DF2": 0.22, "optB88-vdW": 0.12}]}, {"quantity": "the whole precursor's adsorption energy on the layer with one molecule missing, in eV", "methods_and_checks": ["Plane-wave PAW DFT on slabs in the DFT code. Learned potentials proposed the structures, r²SCAN+rVV10 converged them, and any other method is a single point on those. Energies have no zero-point terms. Each member has the fastest of its searched reactions, by transition-state theory at 250 °C and 10 Pa, so the sort can change along the series. A product can fall back until its by-product leaves, or until a further step uses it up, which is assumed to take a second. An H atom that splits off an arriving molecule on a metal is assumed not to return. The layer is one packing in a small periodic cell, on an ideal slab, and a missing molecule repeats in every cell. A real layer has a range of gaps, and boundaries and dirt, and can spread aside to make room. A co-reactant can also change it, as by hydrolysing a silane's remaining ligands. So these numbers don't say whether a real film grows. No barrier in a layer has been checked against a measurement. Forty cases on layers were searched again, from another seed and with twice the effort. In r²SCAN+rVV10, 76 bound states moved by 0.06 eV on average (5% of the binding), and three were lower by 0.2 to 0.9 eV. 126 reactions' tops moved by 0.15 eV (13% of their mean distance from the gas's level): 12 were lower by 0.2 to 1.3 eV, and 14 higher by 0.2 to 1.0. So the fastest rate at 250 °C moved over a hundredfold on 17 of 75 faces. Both searches share their potentials and their rules for sites, and can miss the same path. These are calculated steps on ideal slabs, and no forecast of whether or where a film grows, even where the methods agree. A rule that we built on such steps called 22 of 50 published cases of selective deposition rightly (44%), where always saying “no selectivity” gets 25."], "members": [{"member": "bare Cu(111)", "r²SCAN+rVV10": -0.95, "rev-vdW-DF2": -0.82, "optB88-vdW": -1.11}, {"member": "bare Ru(0001)", "r²SCAN+rVV10": -1.21, "rev-vdW-DF2": -1.02, "optB88-vdW": -1.29}]}, {"quantity": "the energy of the fastest reaction's top on the layer with one molecule missing, from the reactants, in eV", "methods_and_checks": ["Plane-wave PAW DFT on slabs in the DFT code. Learned potentials proposed the structures, r²SCAN+rVV10 converged them, and any other method is a single point on those. Energies have no zero-point terms. Each member has the fastest of its searched reactions, by transition-state theory at 250 °C and 10 Pa, so the sort can change along the series. A product can fall back until its by-product leaves, or until a further step uses it up, which is assumed to take a second. An H atom that splits off an arriving molecule on a metal is assumed not to return. The layer is one packing in a small periodic cell, on an ideal slab, and a missing molecule repeats in every cell. A real layer has a range of gaps, and boundaries and dirt, and can spread aside to make room. A co-reactant can also change it, as by hydrolysing a silane's remaining ligands. So these numbers don't say whether a real film grows. No barrier in a layer has been checked against a measurement. Forty cases on layers were searched again, from another seed and with twice the effort. In r²SCAN+rVV10, 76 bound states moved by 0.06 eV on average (5% of the binding), and three were lower by 0.2 to 0.9 eV. 126 reactions' tops moved by 0.15 eV (13% of their mean distance from the gas's level): 12 were lower by 0.2 to 1.3 eV, and 14 higher by 0.2 to 1.0. So the fastest rate at 250 °C moved over a hundredfold on 17 of 75 faces. Both searches share their potentials and their rules for sites, and can miss the same path. These are calculated steps on ideal slabs, and no forecast of whether or where a film grows, even where the methods agree. A rule that we built on such steps called 22 of 50 published cases of selective deposition rightly (44%), where always saying “no selectivity” gets 25."], "members": [{"member": "bare Cu(111)", "note": "Ru(EtCp)₂ → C₁₄H₁₇Ru* + H*, by C–H scission.", "r²SCAN+rVV10": 0.96, "rev-vdW-DF2": 1.16, "optB88-vdW": 0.96}, {"member": "bare Ru(0001)", "note": "Ru(EtCp)₂ → C₁₄H₁₇Ru* + H*, by C–H scission.", "r²SCAN+rVV10": -0.41, "rev-vdW-DF2": -0.14, "optB88-vdW": -0.26}]}]}